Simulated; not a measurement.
{"series": "Light impurities in Ni₃Al, at Al vacancies", "what_changes": "the guest", "about": "These values are gathered from the members' own records, and the series may have further members that aren't given here. A pair of members is compared in the methods that have both. The methods disagree on it if two put it in opposite orders, each by more than any stated margin, and it's otherwise too close to tell if one is within that margin. Signs are counted likewise. A percentage is null where the mean size is within the margin. Agreement between methods doesn't show that they're right.", "quantities": [{"quantity": "the static solution energy from the guest's element, with the removed atom going to its own pure element, in eV", "methods_and_checks": ["Calculated in VASP, in an ideal crystal, at r²SCAN's structures, which began from learned potentials' searches. The other methods are single points. We found no sound measurement for this sort of guest and host, so these values are unchecked."], "members": [{"member": "H", "note": "The guest's element is taken as H₂ gas. That vacancy isn't a plain one: with the guest a host atom takes another element's site. Its own record lists a doubt.", "r²SCAN": 3.23, "r²SCAN+rVV10": 3.27, "PBEsol": 2.99, "RPBE": 3.0}, {"member": "He", "note": "The guest's element is taken as He gas. Its own record lists a doubt.", "r²SCAN": 5.45, "r²SCAN+rVV10": 5.52, "PBEsol": 5.53, "RPBE": 5.14}, {"member": "B", "note": "The guest's element is taken as α-rhombohedral B. Its own record lists a doubt.", "r²SCAN": 2.5, "r²SCAN+rVV10": 2.49, "PBEsol": 2.39, "RPBE": 2.41}, {"member": "C", "note": "The guest's element is taken as diamond, which is not its standard state. Its own record lists a doubt.", "r²SCAN": 3.29, "r²SCAN+rVV10": 3.4, "PBEsol": 3.26, "RPBE": 3.0}, {"member": "N", "note": "The guest's element is taken as N₂ gas. That vacancy isn't a plain one: with the guest a host atom takes another element's site. Its own record lists a doubt.", "r²SCAN": 3.2, "r²SCAN+rVV10": 3.15, "PBEsol": 2.82, "RPBE": 3.27}, {"member": "O", "note": "The guest's element is taken as O₂ gas. Its own record lists a doubt.", "r²SCAN": 2.32, "r²SCAN+rVV10": 2.32, "PBEsol": 2.48, "RPBE": 2.51}, {"member": "F", "note": "The guest's element is taken as F₂ gas. That vacancy isn't a plain one: with the guest a host atom takes another element's site. Its own record lists a doubt.", "r²SCAN": 2.18, "r²SCAN+rVV10": 2.17, "PBEsol": 2.32, "RPBE": 2.15}, {"member": "P", "note": "The guest's element is taken as P₂ gas, which is not its standard state. Its own record lists a doubt.", "r²SCAN": -0.43, "r²SCAN+rVV10": -0.67, "PBEsol": -0.92, "RPBE": -0.06}, {"member": "S", "note": "The guest's element is taken as S₂ gas, which is not its standard state. Its own record lists a doubt.", "r²SCAN": 1.52, "r²SCAN+rVV10": 1.31, "PBEsol": 0.97, "RPBE": 1.68}, {"member": "Cl", "note": "The guest's element is taken as Cl₂ gas. Its own record lists a doubt.", "r²SCAN": 4.17, "r²SCAN+rVV10": 4.01, "PBEsol": 3.85, "RPBE": 4.21}, {"member": "Ar", "note": "The guest's element is taken as Ar gas. Its own record lists a doubt.", "r²SCAN": 8.86, "r²SCAN+rVV10": 8.75, "PBEsol": 8.51, "RPBE": 8.6}, {"member": "Br", "note": "The guest's element is taken as Br₂ gas, which is not its standard state. Its own record lists a doubt.", "r²SCAN": 4.33, "r²SCAN+rVV10": 4.13, "PBEsol": 3.73, "RPBE": 4.27}, {"member": "I", "note": "The guest's element is taken as I₂ gas, which is not its standard state. In the lowest interstitial at least one of the host's atoms has left its own site, which may take a high barrier. The values assume that such an atom stays near, though it may go off altogether and leave the guest with a vacancy. By the quicker settings, the guest in the undisturbed crystal lies about 1.2 eV higher, and would have a higher solution energy, a stronger binding to vacancies and perhaps a lower barrier, by up to that much. Its own record lists a doubt.", "r²SCAN": 3.87, "r²SCAN+rVV10": 3.59, "PBEsol": 3.08, "RPBE": 3.83}], "agreement": {"margin": 0.03, "all methods": {"on_each_member's_sign": {"agree": 13, "disagree": 0}, "on_each_pair's_order": {"agree": 72, "disagree": 5, "too_close_to_tell": 1}}, "r²SCAN+rVV10 against r²SCAN": {"on_each_member's_sign": {"agree": 13, "disagree": 0}, "on_each_pair's_order": {"agree": 77, "disagree": 0, "too_close_to_tell": 1}, "mean_difference": -0.0808, "mean_absolute_difference_as_percent_of_the_mean_size": 3.3, "mean_absolute_difference_in_changes_between_members_as_percent_of_their_mean_size": 6.4}, "PBEsol against r²SCAN": {"on_each_member's_sign": {"agree": 13, "disagree": 0}, "on_each_pair's_order": {"agree": 74, "disagree": 3, "too_close_to_tell": 1}, "mean_difference": -0.268, "mean_absolute_difference_as_percent_of_the_mean_size": 9.3, "mean_absolute_difference_in_changes_between_members_as_percent_of_their_mean_size": 15.1}, "RPBE against r²SCAN": {"on_each_member's_sign": {"agree": 13, "disagree": 0}, "on_each_pair's_order": {"agree": 74, "disagree": 2, "too_close_to_tell": 2}, "mean_difference": -0.0369, "mean_absolute_difference_as_percent_of_the_mean_size": 4.7, "mean_absolute_difference_in_changes_between_members_as_percent_of_their_mean_size": 10.1}}}, {"quantity": "the static binding energy of an interstitial guest to the vacancy, positive where they attract, in eV", "methods_and_checks": ["Calculated in VASP, in an ideal crystal, at r²SCAN's structures, which began from learned potentials' searches. The other methods are single points. We found no sound measurement for this sort of guest and host, so these values are unchecked."], "members": [{"member": "H", "note": "That vacancy isn't a plain one: with the guest a host atom takes another element's site. Its own record lists a doubt.", "r²SCAN": 0.16, "r²SCAN+rVV10": 0.18, "PBEsol": 0.33, "RPBE": 0.24}, {"member": "He", "note": "Its own record lists a doubt.", "r²SCAN": 2.74, "r²SCAN+rVV10": 2.77, "PBEsol": 2.56, "RPBE": 2.71}, {"member": "B", "note": "Its own record lists a doubt.", "r²SCAN": 0.51, "r²SCAN+rVV10": 0.63, "PBEsol": 0.62, "RPBE": 0.25}, {"member": "C", "note": "Its own record lists a doubt.", "r²SCAN": 0.19, "r²SCAN+rVV10": 0.19, "PBEsol": 0.17, "RPBE": 0.13}, {"member": "N", "note": "That vacancy isn't a plain one: with the guest a host atom takes another element's site. Its own record lists a doubt.", "r²SCAN": 0.39, "r²SCAN+rVV10": 0.42, "PBEsol": 0.54, "RPBE": 0.42}, {"member": "O", "note": "Its own record lists a doubt.", "r²SCAN": 1.13, "r²SCAN+rVV10": 1.14, "PBEsol": 1.13, "RPBE": 1.04}, {"member": "F", "note": "That vacancy isn't a plain one: with the guest a host atom takes another element's site. Its own record lists a doubt.", "r²SCAN": 2.43, "r²SCAN+rVV10": 2.51, "PBEsol": 2.74, "RPBE": 2.44}, {"member": "P", "note": "Its own record lists a doubt.", "r²SCAN": 3.76, "r²SCAN+rVV10": 3.97, "PBEsol": 3.9, "RPBE": 3.15}, {"member": "S", "note": "Its own record lists a doubt.", "r²SCAN": 2.99, "r²SCAN+rVV10": 3.17, "PBEsol": 3.05, "RPBE": 2.53}, {"member": "Cl", "note": "Its own record lists a doubt.", "r²SCAN": 3.81, "r²SCAN+rVV10": 3.94, "PBEsol": 3.72, "RPBE": 3.45}, {"member": "Ar", "note": "Its own record lists a doubt.", "r²SCAN": 5.88, "r²SCAN+rVV10": 6.01, "PBEsol": 5.62, "RPBE": 5.51}, {"member": "Br", "note": "Its own record lists a doubt.", "r²SCAN": 5.33, "r²SCAN+rVV10": 5.53, "PBEsol": 5.34, "RPBE": 4.78}, {"member": "I", "note": "In the lowest interstitial at least one of the host's atoms has left its own site, which may take a high barrier. The values assume that such an atom stays near, though it may go off altogether and leave the guest with a vacancy. By the quicker settings, the guest in the undisturbed crystal lies about 1.2 eV higher, and would have a higher solution energy, a stronger binding to vacancies and perhaps a lower barrier, by up to that much. Its own record lists a doubt.", "r²SCAN": 6.5, "r²SCAN+rVV10": 6.71, "PBEsol": 6.71, "RPBE": 5.77}], "agreement": {"margin": 0.03, "all methods": {"on_each_member's_sign": {"agree": 13, "disagree": 0}, "on_each_pair's_order": {"agree": 72, "disagree": 4, "too_close_to_tell": 2}}, "r²SCAN+rVV10 against r²SCAN": {"on_each_member's_sign": {"agree": 13, "disagree": 0}, "on_each_pair's_order": {"agree": 76, "disagree": 0, "too_close_to_tell": 2}, "mean_difference": 0.104, "mean_absolute_difference_as_percent_of_the_mean_size": 3.8, "mean_absolute_difference_in_changes_between_members_as_percent_of_their_mean_size": 3.6}, "PBEsol against r²SCAN": {"on_each_member's_sign": {"agree": 13, "disagree": 0}, "on_each_pair's_order": {"agree": 75, "disagree": 2, "too_close_to_tell": 1}, "mean_difference": 0.0469, "mean_absolute_difference_as_percent_of_the_mean_size": 4.8, "mean_absolute_difference_in_changes_between_members_as_percent_of_their_mean_size": 7.2}, "RPBE against r²SCAN": {"on_each_member's_sign": {"agree": 13, "disagree": 0}, "on_each_pair's_order": {"agree": 74, "disagree": 2, "too_close_to_tell": 2}, "mean_difference": -0.262, "mean_absolute_difference_as_percent_of_the_mean_size": 10.2, "mean_absolute_difference_in_changes_between_members_as_percent_of_their_mean_size": 12.2}}}]}